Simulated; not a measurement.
{"formula": "Ba2As2O5", "space_group": "P2_1/c", "property": "phonon spectrum", "method": {"name": "harmonic phonons by finite displacements in r²SCAN", "program": "The DFT code for the forces and phonopy 4.13 for the interpolation, with our own scripts for the force constants and sums", "known_error": "In our tests of r²SCAN on insulators without moments, the highest optical frequency at Γ, without any longitudinal shift, was typically 1.3% from the measured one (91 crystals) and the entropy at 298 K 1.2% (62), with nine in ten within about 6 and 4%, but one soft polar mode was 30% too low."}, "notes": ["The force constants are from frozen waves at 8 distinct wavevectors, on a superlattice that is at least 12 Å across.", "The LO–TO splitting is from Born charges and ε∞ found by perturbation theory with r²SCAN.", "The optical frequencies at Γ are without the shift of the longitudinal modes.", "The sums over the modes are given whether or not the crystal survives to each temperature, and leave out anharmonicity and thermal expansion.", "An instability between the calculated wavevectors could be missed, as could a weak one to a uniform strain.", "The Debye temperature is that of a Debye spectrum with the same mean frequency, and can lie far from the usual one, which rests on the sound waves.", "The dispersion's lines are in the reciprocal axes of the conventional cell, and run from Γ up to the wave that doubles the primitive cell. A point with * is interpolated, which is least sure for the lowest branches, and can make a real mode imaginary. At ζ = 0 the longitudinal modes have their shift for that direction.", "Wavevectors q are in the reciprocal axes of the conventional cell.", "The remaining notes are on the crystal's structure and ground state.", "The gap in r²SCAN is typically 20 to 30% too narrow, by our tests."], "values": {"has_imaginary_modes": false, "highest_frequency_cm-1": 765, "optical_frequencies_at_gamma_cm-1": [32, 59, 65, 69, 84, 88, 92, 101, 101, 103, 110, 117, 119, 126, 135, 136, 139, 142, 152, 158, 159, 162, 162, 176, 177, 181, 194, 215, 217, 259, 286, 294, 297, 335, 346, 359, 362, 389, 392, 409, 411, 488, 533, 628, 637, 650, 663, 731, 744, 746, 748], "highest_longitudinal_frequency_at_gamma_cm-1": 763, "frequencies_at_zone_boundary_cm-1": {"q = (0, 1/2, 0)": [25, 25, 47, 47, 80, 80, 83, 83, 88, 88, 100, 100, 105, 105, 116, 116, 119, 119, 136, 136, 155, 155, 161, 161, 168, 168, 176, 176, 197, 197, 218, 218, 269, 269, 299, 299, 343, 343, 365, 365, 392, 392, 410, 410, 512, 512, 644, 644, 687, 687, 738, 738, 754, 754], "q = (1/2, 1/2, 1/2)": [36, 36, 69, 69, 74, 74, 86, 86, 86, 86, 102, 102, 110, 110, 120, 120, 125, 125, 134, 134, 148, 148, 162, 162, 166, 166, 178, 178, 184, 184, 215, 215, 269, 269, 290, 290, 333, 333, 370, 370, 400, 400, 421, 421, 521, 521, 648, 648, 666, 666, 740, 740, 754, 754], "q = (0, 0, 1/2)": [37, 37, 53, 53, 68, 68, 77, 77, 86, 86, 91, 91, 101, 101, 115, 115, 130, 130, 139, 139, 152, 152, 157, 157, 164, 164, 175, 175, 183, 183, 215, 215, 273, 273, 300, 300, 348, 348, 385, 385, 392, 392, 415, 415, 525, 525, 633, 633, 679, 679, 737, 737, 749, 749], "q = (1/2, 0, 0)": [37, 38, 50, 52, 70, 71, 82, 93, 99, 101, 103, 104, 105, 114, 121, 128, 128, 129, 129, 134, 149, 158, 162, 164, 166, 168, 177, 177, 179, 186, 211, 218, 267, 281, 291, 305, 330, 336, 351, 367, 392, 410, 417, 432, 482, 608, 634, 638, 649, 665, 740, 741, 744, 765], "q = (0, 1/2, 1/2)": [39, 39, 65, 65, 67, 67, 76, 76, 80, 80, 105, 105, 106, 106, 116, 116, 125, 125, 139, 139, 154, 154, 158, 158, 160, 160, 174, 174, 182, 182, 218, 218, 270, 270, 291, 291, 362, 362, 365, 365, 393, 393, 416, 416, 509, 509, 648, 648, 679, 679, 743, 743, 747, 747], "q = (1/2, 0, 1/2)": [40, 40, 55, 55, 76, 76, 79, 79, 88, 88, 102, 102, 112, 112, 121, 121, 131, 131, 138, 138, 149, 149, 160, 160, 168, 168, 174, 174, 180, 180, 212, 212, 273, 273, 298, 298, 330, 330, 368, 368, 395, 395, 424, 424, 533, 533, 637, 637, 667, 667, 738, 738, 754, 754], "q = (1/2, 1/2, 0)": [57, 57, 64, 64, 79, 79, 89, 89, 94, 94, 102, 102, 108, 108, 112, 112, 127, 127, 134, 134, 147, 147, 166, 166, 175, 175, 179, 179, 185, 185, 214, 214, 269, 269, 301, 301, 330, 330, 361, 361, 400, 400, 416, 416, 525, 525, 643, 643, 676, 676, 741, 741, 752, 752]}, "dispersion_cm-1": {"(ζ, 0, 0)": {"ζ = 0": [0, 0, 0, 32, 59, 65, 69, 84, 88, 92, 101, 101, 103, 110, 119, 120, 126, 136, 136, 139, 153, 155, 158, 159, 162, 176, 177, 179, 194, 202, 215, 217, 259, 286, 294, 297, 344, 346, 359, 362, 389, 409, 411, 429, 488, 611, 628, 637, 650, 670, 731, 746, 748, 762], "ζ = 1/4*": [22, 24, 50, 53, 63, 64, 79, 82, 91, 95, 99, 99, 107, 108, 122, 125, 127, 132, 134, 140, 152, 156, 158, 162, 162, 174, 177, 178, 190, 190, 214, 218, 263, 284, 290, 302, 336, 346, 350, 367, 390, 409, 415, 431, 485, 609, 631, 637, 650, 668, 735, 745, 746, 764], "ζ = 1/2": [37, 38, 50, 52, 70, 71, 82, 93, 99, 101, 103, 104, 105, 114, 121, 128, 128, 129, 129, 134, 149, 158, 162, 164, 166, 168, 177, 177, 179, 186, 211, 218, 267, 281, 291, 305, 330, 336, 351, 367, 392, 410, 417, 432, 482, 608, 634, 638, 649, 665, 740, 741, 744, 765]}, "(0, ζ, 0)": {"ζ = 0": [0, 0, 0, 35, 59, 68, 69, 84, 88, 92, 101, 103, 110, 110, 117, 119, 126, 135, 136, 141, 142, 153, 158, 159, 162, 162, 176, 181, 185, 215, 217, 223, 259, 286, 294, 314, 335, 346, 359, 368, 392, 394, 409, 411, 502, 533, 628, 650, 663, 701, 731, 744, 748, 763], "ζ = 1/4*": [14, 26, 32, 51, 62, 67, 73, 86, 89, 96, 99, 102, 107, 107, 116, 118, 124, 127, 136, 140, 148, 156, 159, 162, 162, 165, 178, 181, 183, 215, 217, 217, 261, 283, 291, 309, 338, 346, 361, 367, 392, 393, 410, 411, 504, 526, 634, 649, 671, 697, 733, 744, 747, 761], "ζ = 1/2": [25, 25, 47, 47, 80, 80, 83, 83, 88, 88, 100, 100, 105, 105, 116, 116, 119, 119, 136, 136, 155, 155, 161, 161, 168, 168, 176, 176, 197, 197, 218, 218, 269, 269, 299, 299, 343, 343, 365, 365, 392, 392, 410, 410, 512, 512, 644, 644, 687, 687, 738, 738, 754, 754]}, "(0, 0, ζ)": {"ζ = 0": [0, 0, 0, 32, 59, 65, 69, 84, 88, 93, 101, 101, 110, 116, 119, 126, 127, 136, 139, 139, 144, 153, 158, 159, 162, 162, 176, 177, 194, 196, 215, 217, 259, 292, 294, 297, 346, 359, 362, 389, 391, 400, 409, 411, 488, 567, 628, 637, 650, 707, 731, 746, 748, 748], "ζ = 1/4*": [23, 25, 41, 47, 57, 70, 73, 81, 83, 87, 90, 99, 111, 116, 116, 119, 126, 134, 139, 141, 142, 154, 156, 161, 163, 166, 169, 179, 188, 190, 215, 216, 264, 285, 295, 302, 348, 351, 372, 391, 391, 396, 412, 414, 498, 554, 630, 635, 660, 698, 733, 743, 747, 750], "ζ = 1/2": [37, 37, 53, 53, 68, 68, 77, 77, 86, 86, 91, 91, 101, 101, 115, 115, 130, 130, 139, 139, 152, 152, 157, 157, 164, 164, 175, 175, 183, 183, 215, 215, 273, 273, 300, 300, 348, 348, 385, 385, 392, 392, 415, 415, 525, 525, 633, 633, 679, 679, 737, 737, 749, 749]}}, "density_of_states": {"bin_width_cm-1": 40, "percent_of_modes": [2, 10, 16, 14, 13, 4, 3, 4, 4, 6, 5, 0, 2, 1, 0, 2, 5, 1, 7, 0]}, "mean_frequency_cm-1": 274, "mean_frequency_by_element_cm-1": {"Ba": 98, "As": 230, "O": 362}, "debye_temperature_of_the_mean_frequency_K": 526, "widest_gap_cm-1": 50, "branch_groups": [{"branches": 32, "range_cm-1": [0, 223], "kinetic_energy_percent": {"Ba": 37, "O": 36, "As": 27}}, {"branches": 4, "range_cm-1": [259, 314], "kinetic_energy_percent": {"O": 95}}, {"branches": 8, "range_cm-1": [325, 432], "kinetic_energy_percent": {"O": 79, "As": 21}}, {"branches": 6, "range_cm-1": [482, 707], "kinetic_energy_percent": {"O": 84, "As": 15}}, {"branches": 4, "range_cm-1": [731, 765], "kinetic_energy_percent": {"O": 87, "As": 13}}], "zero_point_energy_meV_per_atom": 51.0, "vibrational_free_energy_meV_per_atom": {"50 K": 50, "100 K": 47, "200 K": 31, "298 K": 6, "600 K": -110, "1000 K": -319}, "vibrational_entropy_J_per_K_mol_atoms": {"50 K": 3.5, "100 K": 10.0, "200 K": 20.5, "298 K": 28.3, "600 K": 44.0, "1000 K": 56.3}, "isochoric_heat_capacity_J_per_K_mol_atoms": {"50 K": 6.3, "100 K": 12.3, "200 K": 18.0, "298 K": 20.8, "600 K": 23.6, "1000 K": 24.4}, "isochoric_specific_heat_at_298_K_J_per_g_K": 0.371, "mean_on_site_force_constant_N_per_m": {"Ba": 95, "As": 394, "O": 168}, "rms_displacement_along_one_axis_at_298_K_Å": {"Ba": 0.105, "As": 0.1, "O": 0.13}, "rms_displacement_along_one_axis_at_0_K_Å": {"Ba": 0.039, "As": 0.042, "O": 0.068}, "rms_displacement_by_axis_at_298_K_Å": {"Ba": {"a": 0.101, "b": 0.103, "c": 0.112}, "As": {"a": 0.09, "b": 0.099, "c": 0.109}, "O": {"a": 0.126, "b": 0.127, "c": 0.137}}}, "structure": {"cell": {"a": 6.857, "b": 7.375, "c": 6.328, "beta": 90.42}, "sites": [["Ba", "4e", 0.3407, 0.0614, 0.2611], ["As", "4e", 0.1525, 0.6016, 0.2837], ["O", "2a", 0, 0, 0], ["O", "4e", 0.2865, 0.0856, 0.697], ["O", "4e", 0.3365, 0.7019, 0.4375]], "relaxed_in": "r²SCAN", "starting_structure": "a guess, made by putting other elements into another crystal's structure, and relaxing or resizing it with learned potentials"}, "ground_state": {"method": "r²SCAN", "program": "dft", "energy_above_hull_meV_per_atom": 93, "magnetic_order": "none"}, "notes_on_the_results": {"notes": ["The zone's boundary is listed only where a wave doubles the cell. The softest mode there has 56% of its kinetic energy on Ba, 29% on As and 15% on O."]}, "run_times": {"this_property": ["r²SCAN single point (18 atoms, 64 k-points): 27 s on 4 vCPUs (AMD EPYC).", "r²SCAN single point, 131 runs: from 8 s (18 atoms, 64 k-points) to 32 s (36 atoms, 32 k-points) on 16 vCPUs (AMD EPYC), summing to 44 min.", "r²SCAN DFPT permittivity and Born charges with their ground state (18 atoms, 36 k-points, further k-points of its own for the field's response): 18 s on 16 vCPUs (AMD EPYC).", "phonopy, phonon spectrum and thermal properties from given force constants (18 atoms): 6 s on 4 vCPUs (AMD EPYC).", "phonopy, phonon density of states from given force constants (18 atoms): 3 s on 4 vCPUs (AMD EPYC).", "phonopy, phonon dispersion from given force constants (18 atoms): 3 s on 4 vCPUs (AMD EPYC).", "Together these used 12 vCPU-hours."]}}